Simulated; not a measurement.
{"material": "I4/mmm Y₂BiO₂(103) on I4₁/amd HfSiO₄(110)", "family": "metals on semiconductors and insulators", "design": {"substrate": "HfSiO4", "film": "Y2BiO2", "fit": 1}, "method": "One abrupt interface between two stoichiometric slabs in vacuum, at 0 K, with the film strained to the substrate. Indices are on the axes of each space group's standard setting. Each crystal was relaxed beforehand in r²SCAN+rVV10 in VASP. The learned potential PET-MAD ranked its faces and endings, and with D3 chose the arrangement, and but for magnetic metals and some other magnets set the film's thinning and inner displacements and each slab's far face, which DFT holds as they are. r²SCAN+rVV10 in our DFT code (PAW, 480 eV, dipole correction) relaxed up to 6 Å on each side of the interface, and the same atoms of each slab alone, for up to three pairs of endings. The values are those of the pair with the highest work of separation less the cost of its two cuts, which is the potential's less what the bare slabs gain in DFT. Band edges are those of the unstrained bulk crystals in HSE06, plus any spin–orbit shift from r²SCAN in VASP, lined up by the atoms' potentials in each slab's middle, and followed to the interface along any field there.", "check_against_measurements": {"summary": "The barriers were compared with published measurements on 249 pairs, whatever face was measured and with a pair's two barriers related by its measured gap, and were 0.45 eV off for electrons and 0.53 for holes (root mean square), with the largest misses on wide gaps. Their differences between two substrates under one metal beat predicting none, though for electrons only narrowly without the gaps of over 5 eV, but those between two metals on one substrate didn't: they were 0.44 eV off against 0.38, though 70% of those measured at 0.2 eV or more had the right sign. The works were compared with those of 62 pairs, mostly from liquid drops on ceramics or glass and then raised by 28% (the median by which the solid metals' calculated surface energies exceed their liquids' measured surface tensions), and were 0.76 J/m² too high on average, most of all on nitrides, SiC and diamond, and their differences were worse than predicting none (1.04 against 0.54 J/m²). The dipole is unchecked. Where two metals' barriers were calculated to differ by 0.65 eV or more, the measured difference was typically a third of that, so a ranking of metals is the calculation's, and may not hold in real contacts. The 25 electron barriers that were calculated at 0.6 eV or less, with 1.5 eV or more for holes, were 0.5 eV too low on average. About a fifth of the library was added after this comparison: most of its magnets, ordered alloys and semimetals, every crystal of over 24 atoms, and those with Pr, Nd or a noble gas. Eleven electron barriers with those metals, seven of them Cr's, were then 0.77 eV off, or 0.43 without Cr on BN, which was 2.2 eV too low. Three more were stopped unfinished.", "properties": {"electron barrier": {"bar": "missed, with an error in a change of substrate of 0.63 eV, against a bar of 0.40 and 1.31 for predicting no change", "least_change_taken_as_resolved": "0.65 eV"}, "hole barrier": {"bar": "missed, with an error in a change of substrate of 0.80 eV, against a bar of 0.40 and 1.71 for predicting no change", "least_change_taken_as_resolved": "0.8 eV"}}, "failed": {"a barrier's change between two metals on one substrate": "an error of 0.44 eV, against a bar of 0.40 and 0.38 for predicting no change", "work of separation": "an error in a change of 1.04 J/m², against a bar of 0.45 and 0.54 for predicting no change"}}, "known_limit": "Against measurements of liquid metals on crystals with a gap, this method's works of separation did worse than predicting no change. They are those of ideal, clean faces, and can be many times the measured ones, above all on diamond, SiC and nitrides.", "warnings": ["Nothing tests how far the two crystals would react in time, or whether this interface could be grown. Other faces, endings or oxygen contents can give very different values."], "caution": "Some of these results are doubtful; see the notes after them.", "substrate": {"formula": "HfSiO4", "space_group": "I4_1/amd", "lattice_lengths_A": [6.557, 6.557, 5.963], "face": "(110)", "cells_in_the_ending": 1, "outer_planes_before_relaxing": "O₂, HfSi at 0.9 Å, O₂ at 1.7 Å, O₂ at 2.3 Å", "on_the_relaxed_bare_face": "each element's outermost atom lies at a depth of 0.0 Å for O, 0.8 Å for Si and 1.0 Å for Hf", "hse06_gap_eV": 7.29, "r2scan_rvv10_gap_without_spin_orbit_coupling_eV": 6.06, "spin_orbit_coupling_included": true, "bare_ionisation_energy_eV": 9.46, "bare_electron_affinity_eV": 2.17}, "film": {"formula": "Y2BiO2", "space_group": "I4/mmm", "lattice_lengths_A": [3.855, 3.855, 13.401], "face": "(103)", "cells_in_the_ending": 1, "outer_planes_before_relaxing": "O, Y₂Bi at 0.7 Å, O at 1.5 Å, O at 2.9 Å", "on_the_relaxed_bare_face": "each element's outermost atom lies at a depth of 0.0 Å for O, 0.6 Å for Bi and 0.7 Å for Y", "note": "The lattice lengths are the unstrained crystal's, and the bare levels the strained film's.", "bare_work_function_eV": 3.44}, "fit": "3 cells of Y₂BiO₂(103) on 4 of HfSiO₄(110), with [33-1] along [1-1-1], in 110.6 Å² and 252 atoms; the film is strained by +4.8% and +3.1% in the plane and −3.8% along its normal", "values": {"electron_barrier_eV": 1.97, "hole_barrier_eV": 5.32, "work_of_separation_J_per_m2": 1.11, "shortest_distance_across_A": 1.91, "interface_dipole_eV": -0.7}, "standard_errors": {}, "definitions": {"electron_barrier_eV": "The substrate's conduction edge less the Fermi level.", "hole_barrier_eV": "The Fermi level less the substrate's valence edge.", "work_of_separation_J_per_m2": "The energy to part the interface into two relaxed slabs, with the film still strained.", "shortest_distance_across_A": "The shortest distance between an atom of the substrate and one of the film.", "interface_dipole_eV": "How far joining raises the film's levels against the substrate's, from where a common vacuum level puts them."}, "search": ["the learned potential PET-MAD, with D3's dispersion, relaxed 32 placings, and has a work of separation of 1.27 J/m² for this one", "HfSiO₄ ends, before relaxing and in one cell of its face, in O₂, HfSi at 0.9 Å, O₂ at 1.7 Å, O₂ at 2.3 Å", "Y₂BiO₂ ends, before relaxing and in one cell of its face, in O, Y₂Bi at 0.7 Å, O at 1.5 Å, O at 2.9 Å"], "other_endings": [], "bonding": "shortest distance across 1.91 Å (O–Hf, the film's atom first); contacts within 1.17 times their covalent radii and 0.7 Å of both atoms' shortest: O–Hf 1.8 per nm² at 1.91–2.13 Å, Y–O 8.1 per nm² at 2.23–2.72 Å, Y–Si 0.9 per nm² at 2.93 Å, Bi–Hf 0.9 per nm² at 3.19 Å", "structure": {"cell_A": [[11.025, 0.0, 0.0], [-4.575, 10.03, 0.0], [0.0, 0.0, 43.2]], "symbols": "O O Hf Si O O O O Hf Si O O O O Hf Si O O O O Hf Si O O O O Hf Si O O O O Hf Si O O O O Hf Si O O O O Hf Si O O O O Hf Si O O O O Hf Si O O O O Hf Si O O O O Hf Si O O O O Hf Si O O O O Hf Si O O O O Hf Si O O O O Hf Si O O O O Hf Si O O O O Hf Si O O O O Hf Si O O O O Hf Si O O O O Hf Si O O O O Hf Si O O O O Hf Si O O O O Hf Si O O O O Hf Si O O O O Hf Si O O O O Hf Si O O O O Hf Si O O O O Hf Si O O O O Hf Si O O O O Hf Si O O O O Hf Si O O O Y Bi Y O O Y Bi Y O O Y Bi Y O O Y Bi Y O O Y Bi Y O O Y Bi Y O O Y Bi Y O O Y Bi Y O O Y Bi Y O O Y Bi Y O O Y Bi Y O O Y Bi Y O", "substrate_atoms": 192, "positions_from_the_learned_potential_A": [[4.17, 1.08, 6.95], [-0.93, 3.93, 6.94], [-1.82, 10.03, 7.99], [4.37, 2.51, 7.73], [3.02, 2.21, 8.68], [0.19, 2.81, 8.7], [1.32, 0.43, 9.38], [1.9, 4.59, 9.39], [1.61, 2.51, 10.2], [5.51, 0.0, 10.23], [-0.13, 1.36, 11.09], [3.36, 3.65, 11.09], [0.61, 3.65, 11.68], [2.62, 1.36, 11.68], [4.37, 2.51, 12.54], [2.76, -0.0, 12.54], [-0.84, 4.57, 13.4], [4.06, 0.44, 13.4], [2.92, 2.95, 14.0], [0.31, 2.07, 14.0], [5.51, -0.0, 14.86], [1.61, 2.51, 14.86], [1.47, 3.88, 15.72], [1.75, 1.14, 15.72], [4.51, 1.14, 16.32], [-1.28, 3.88, 16.32], [2.76, -0.0, 17.18], [4.37, 2.51, 17.18], [3.06, 2.07, 18.04], [0.16, 2.95, 18.04], [1.3, 0.44, 18.64], [1.92, 4.57, 18.64], [1.61, 2.51, 19.5], [5.51, -0.0, 19.5], [-0.13, 1.35, 20.39], [3.36, 3.66, 20.39], [0.58, 3.65, 21.01], [2.61, 1.41, 21.05], [4.35, 2.55, 21.85], [2.71, 0.02, 21.87], [-0.88, 4.61, 22.75], [3.95, 0.5, 22.82], [2.8, 3.09, 23.54], [0.24, 2.05, 23.29], [10.97, 0.04, 24.15], [1.47, 2.46, 24.29], [0.86, 3.33, 25.49], [1.71, 0.99, 24.96], [1.88, 6.09, 6.95], [-3.21, 8.94, 6.94], [0.47, 5.01, 7.99], [2.08, 7.52, 7.73], [0.73, 7.23, 8.68], [-2.1, 7.83, 8.7], [-0.97, 5.44, 9.38], [-0.39, 9.61, 9.39], [-0.68, 7.52, 10.2], [3.22, 5.02, 10.23], [-2.42, 6.38, 11.09], [1.07, 8.67, 11.09], [-1.68, 8.67, 11.68], [0.33, 6.38, 11.68], [2.08, 7.52, 12.54], [0.47, 5.02, 12.54], [-3.12, 9.59, 13.4], [1.77, 5.46, 13.4], [0.63, 7.96, 14.0], [-1.98, 7.08, 14.0], [3.22, 5.02, 14.86], [-0.68, 7.52, 14.86], [-0.81, 8.89, 15.72], [-0.54, 6.15, 15.72], [2.22, 6.15, 16.32], [-3.57, 8.89, 16.32], [0.47, 5.02, 17.18], [2.08, 7.52, 17.18], [0.78, 7.08, 18.04], [-2.13, 7.96, 18.04], [-0.98, 5.46, 18.64], [-0.37, 9.59, 18.64], [-0.68, 7.52, 19.5], [3.22, 5.02, 19.5], [-2.4, 6.36, 20.42], [1.08, 8.66, 20.36], [-1.65, 8.68, 21.04], [0.32, 6.37, 20.95], [2.07, 7.51, 21.77], [0.41, 5.03, 21.84], [-3.17, 9.59, 22.69], [1.69, 5.51, 22.72], [0.56, 7.96, 23.19], [-1.97, 7.21, 23.58], [8.71, 5.04, 24.16], [-0.52, 7.48, 24.35], [0.05, 8.74, 25.35], [-0.54, 6.04, 25.12], [9.68, 1.08, 6.95], [4.59, 3.93, 6.94], [3.69, 10.03, 7.99], [-1.14, 2.51, 7.73], [8.53, 2.21, 8.68], [5.7, 2.81, 8.7], [6.83, 0.43, 9.38], [7.41, 4.59, 9.39], [7.12, 2.51, 10.2], [11.02, 0.0, 10.23], [5.38, 1.36, 11.09], [8.87, 3.65, 11.09], [6.12, 3.65, 11.68], [8.13, 1.36, 11.68], [9.88, 2.51, 12.54], [8.27, -0.0, 12.54], [4.68, 4.57, 13.4], [9.57, 0.44, 13.4], [8.43, 2.95, 14.0], [5.82, 2.07, 14.0], [-0.0, 0.0, 14.86], [7.12, 2.51, 14.86], [6.99, 3.88, 15.72], [7.26, 1.14, 15.72], [10.02, 1.14, 16.32], [4.23, 3.88, 16.32], [8.27, -0.0, 17.18], [9.88, 2.51, 17.18], [8.58, 2.07, 18.04], [5.67, 2.95, 18.04], [6.82, 0.44, 18.64], [7.43, 4.57, 18.64], [7.12, 2.51, 19.5], [-0.0, 0.0, 19.5], [5.36, 1.34, 20.44], [8.87, 3.66, 20.38], [6.15, 3.6, 21.03], [8.17, 1.34, 20.93], [9.86, 2.49, 21.8], [3.72, 10.01, 21.78], [4.69, 4.56, 22.65], [9.53, 0.41, 22.72], [8.37, 2.85, 23.24], [5.76, 2.15, 23.46], [0.96, 10.02, 23.94], [7.18, 2.37, 24.26], [7.6, 3.52, 25.37], [7.08, 0.93, 25.08], [7.39, 6.09, 6.95], [2.3, 8.94, 6.94], [5.98, 5.01, 7.99], [-3.43, 7.52, 7.73], [6.24, 7.23, 8.68], [3.42, 7.83, 8.7], [4.54, 5.44, 9.38], [5.12, 9.61, 9.39], [4.84, 7.52, 10.2], [8.74, 5.02, 10.23], [3.09, 6.38, 11.09], [6.58, 8.67, 11.09], [3.83, 8.67, 11.68], [5.84, 6.38, 11.68], [-3.43, 7.52, 12.54], [5.98, 5.02, 12.54], [2.39, 9.59, 13.4], [7.28, 5.46, 13.4], [6.14, 7.96, 14.0], [3.53, 7.08, 14.0], [8.74, 5.02, 14.86], [4.84, 7.52, 14.86], [4.7, 8.89, 15.72], [4.98, 6.15, 15.72], [7.73, 6.15, 16.32], [1.94, 8.89, 16.32], [5.98, 5.02, 17.18], [7.59, 7.52, 17.18], [6.29, 7.08, 18.04], [3.38, 7.96, 18.04], [4.53, 5.46, 18.64], [5.15, 9.59, 18.64], [4.84, 7.52, 19.5], [8.74, 5.02, 19.5], [3.1, 6.35, 20.4], [6.6, 8.67, 20.39], [3.84, 8.64, 20.97], [5.91, 6.35, 20.98], [-3.4, 7.55, 21.84], [6.02, 5.0, 21.84], [2.37, 9.62, 22.62], [7.29, 5.42, 22.8], [6.18, 7.85, 23.27], [3.5, 7.19, 23.33], [3.2, 5.13, 24.05], [4.9, 7.42, 24.2], [4.99, 8.81, 25.03], [4.86, 6.0, 24.98], [1.65, 4.21, 36.26], [2.08, 6.3, 35.58], [-1.6, 6.29, 35.55], [3.41, 3.08, 35.56], [3.86, 5.16, 34.94], [3.77, 2.85, 33.44], [4.19, 4.94, 32.7], [0.6, 4.88, 32.65], [-1.16, 8.38, 32.83], [-2.9, 7.14, 32.1], [-0.66, 8.06, 30.7], [-2.3, 6.73, 29.97], [2.64, 3.52, 29.82], [1.1, 6.89, 30.0], [-0.56, 5.59, 29.21], [1.53, 6.67, 27.88], [0.31, 5.11, 26.99], [4.42, 2.49, 27.47], [3.73, 5.77, 27.31], [2.34, 5.31, 25.75], [3.8, 7.55, 36.26], [4.23, 9.64, 35.58], [0.55, 9.63, 35.55], [5.56, 6.42, 35.56], [6.01, 8.5, 34.94], [5.92, 6.2, 33.44], [6.34, 8.29, 32.7], [2.75, 8.22, 32.65], [5.57, 1.69, 32.83], [3.82, 0.45, 32.1], [6.0, 1.44, 30.68], [4.26, 0.17, 29.95], [4.59, 7.13, 30.25], [7.77, 0.34, 29.98], [1.45, 9.07, 29.28], [8.09, 0.15, 27.8], [1.83, 8.76, 27.18], [7.36, 6.06, 27.04], [5.28, 8.97, 27.24], [3.62, 7.76, 26.79], [10.53, 0.87, 36.26], [-0.07, 2.95, 35.58], [7.28, 2.94, 35.55], [-3.31, 9.77, 35.56], [1.71, 1.81, 34.94], [-2.96, 9.54, 33.44], [2.04, 1.6, 32.7], [9.48, 1.54, 32.65], [7.72, 5.04, 32.83], [5.97, 3.8, 32.1], [8.19, 4.71, 30.68], [6.41, 3.54, 29.93], [0.42, 0.15, 29.98], [-1.04, 3.56, 29.92], [8.17, 2.44, 29.18], [-0.59, 3.16, 27.74], [8.59, 2.12, 27.04], [-2.44, 8.79, 27.53], [1.07, 1.76, 27.07], [10.3, 0.88, 26.06]], "relaxed_positions_A": [[4.17, 1.08, 6.95], [-0.93, 3.93, 6.94], [-1.82, 10.03, 7.99], [4.37, 2.51, 7.73], [3.02, 2.21, 8.68], [0.19, 2.81, 8.7], [1.32, 0.43, 9.38], [1.9, 4.59, 9.39], [1.61, 2.51, 10.2], [5.51, 0.0, 10.23], [-0.13, 1.36, 11.09], [3.36, 3.65, 11.09], [0.61, 3.65, 11.68], [2.62, 1.36, 11.68], [4.37, 2.51, 12.54], [2.76, 0.0, 12.54], [-0.84, 4.57, 13.4], [4.06, 0.44, 13.4], [2.92, 2.95, 14.0], [0.31, 2.07, 14.0], [5.51, 0.0, 14.86], [1.61, 2.51, 14.86], [1.47, 3.88, 15.72], [1.75, 1.14, 15.72], [4.51, 1.14, 16.32], [-1.28, 3.88, 16.32], [2.76, 0.0, 17.18], [4.37, 2.51, 17.18], [3.06, 2.07, 18.04], [0.16, 2.95, 18.04], [1.3, 0.44, 18.64], [1.92, 4.57, 18.64], [1.61, 2.51, 19.5], [5.51, 0.0, 19.5], [-0.13, 1.36, 20.35], [3.37, 3.64, 20.36], [0.61, 3.65, 20.97], [2.6, 1.4, 21.02], [4.34, 2.54, 21.86], [2.71, 0.02, 21.86], [-0.88, 4.59, 22.68], [3.97, 0.51, 22.79], [2.78, 3.08, 23.48], [0.24, 2.06, 23.26], [10.96, 0.03, 24.17], [1.48, 2.45, 24.27], [0.84, 3.3, 25.48], [1.7, 0.97, 24.91], [1.88, 6.09, 6.95], [-3.21, 8.94, 6.94], [0.47, 5.01, 7.99], [2.08, 7.52, 7.73], [0.73, 7.23, 8.68], [-2.1, 7.83, 8.7], [-0.97, 5.44, 9.38], [-0.39, 9.61, 9.39], [-0.68, 7.52, 10.2], [3.22, 5.02, 10.23], [-2.42, 6.38, 11.09], [1.07, 8.67, 11.09], [-1.68, 8.67, 11.68], [0.33, 6.38, 11.68], [2.08, 7.52, 12.54], [0.47, 5.02, 12.54], [-3.12, 9.59, 13.4], [1.77, 5.46, 13.4], [0.63, 7.96, 14.0], [-1.98, 7.08, 14.0], [3.22, 5.02, 14.86], [-0.68, 7.52, 14.86], [-0.81, 8.89, 15.72], [-0.54, 6.15, 15.72], [2.22, 6.15, 16.32], [-3.57, 8.89, 16.32], [0.47, 5.02, 17.18], [2.08, 7.52, 17.18], [0.78, 7.08, 18.04], [-2.13, 7.96, 18.04], [-0.98, 5.46, 18.64], [-0.37, 9.59, 18.64], [-0.68, 7.52, 19.5], [3.22, 5.02, 19.5], [-2.41, 6.37, 20.39], [1.09, 8.65, 20.32], [-1.64, 8.69, 21.0], [0.32, 6.36, 20.91], [2.06, 7.53, 21.79], [0.42, 5.02, 21.81], [-3.18, 9.57, 22.66], [1.7, 5.52, 22.68], [0.54, 7.97, 23.14], [-1.98, 7.21, 23.52], [8.7, 5.02, 24.15], [-0.52, 7.46, 24.3], [0.07, 8.66, 25.33], [-0.54, 5.99, 25.02], [9.68, 1.08, 6.95], [4.59, 3.93, 6.94], [3.69, 10.03, 7.99], [-1.14, 2.51, 7.73], [8.53, 2.21, 8.68], [5.7, 2.81, 8.7], [6.83, 0.43, 9.38], [7.41, 4.59, 9.39], [7.12, 2.51, 10.2], [11.02, 0.0, 10.23], [5.38, 1.36, 11.09], [8.87, 3.65, 11.09], [6.12, 3.65, 11.68], [8.13, 1.36, 11.68], [9.88, 2.51, 12.54], [8.27, 0.0, 12.54], [4.68, 4.57, 13.4], [9.57, 0.44, 13.4], [8.43, 2.95, 14.0], [5.82, 2.07, 14.0], [0.0, 0.0, 14.86], [7.12, 2.51, 14.86], [6.99, 3.88, 15.72], [7.26, 1.14, 15.72], [10.02, 1.14, 16.32], [4.23, 3.88, 16.32], [8.27, 0.0, 17.18], [9.88, 2.51, 17.18], [8.58, 2.07, 18.04], [5.67, 2.95, 18.04], [6.82, 0.44, 18.64], [7.43, 4.57, 18.64], [7.12, 2.51, 19.5], [0.0, 0.0, 19.5], [5.35, 1.35, 20.4], [8.88, 3.64, 20.34], [6.16, 3.61, 20.98], [8.16, 1.33, 20.9], [9.87, 2.5, 21.8], [3.69, 10.02, 21.79], [4.67, 4.54, 22.59], [9.53, 0.42, 22.71], [8.36, 2.9, 23.16], [5.77, 2.16, 23.4], [0.93, 10.06, 24.02], [7.21, 2.37, 24.19], [7.62, 3.5, 25.3], [7.23, 0.9, 24.93], [7.39, 6.09, 6.95], [2.3, 8.94, 6.94], [5.98, 5.01, 7.99], [-3.43, 7.52, 7.73], [6.24, 7.23, 8.68], [3.42, 7.83, 8.7], [4.54, 5.44, 9.38], [5.12, 9.61, 9.39], [4.84, 7.52, 10.2], [8.74, 5.02, 10.23], [3.09, 6.38, 11.09], [6.58, 8.67, 11.09], [3.83, 8.67, 11.68], [5.84, 6.38, 11.68], [-3.43, 7.52, 12.54], [5.98, 5.02, 12.54], [2.39, 9.59, 13.4], [7.28, 5.46, 13.4], [6.14, 7.96, 14.0], [3.53, 7.08, 14.0], [8.74, 5.02, 14.86], [4.84, 7.52, 14.86], [4.7, 8.89, 15.72], [4.98, 6.15, 15.72], [7.73, 6.15, 16.32], [1.94, 8.89, 16.32], [5.98, 5.02, 17.18], [7.59, 7.52, 17.18], [6.29, 7.08, 18.04], [3.38, 7.96, 18.04], [4.53, 5.46, 18.64], [5.15, 9.59, 18.64], [4.84, 7.52, 19.5], [8.74, 5.02, 19.5], [3.09, 6.37, 20.37], [6.6, 8.66, 20.35], [3.84, 8.65, 20.96], [5.9, 6.35, 20.93], [-3.4, 7.55, 21.86], [6.02, 5.0, 21.81], [2.32, 9.62, 22.59], [7.29, 5.44, 22.74], [6.15, 7.84, 23.22], [3.48, 7.19, 23.32], [3.2, 5.12, 24.03], [4.89, 7.41, 24.17], [5.0, 8.77, 25.02], [4.87, 5.96, 24.9], [1.6, 4.16, 36.2], [2.03, 6.24, 35.52], [-1.65, 6.23, 35.49], [3.36, 3.02, 35.5], [3.8, 5.1, 34.88], [3.71, 2.8, 33.38], [4.13, 4.89, 32.64], [0.55, 4.83, 32.59], [-1.21, 8.32, 32.77], [-2.96, 7.08, 32.04], [-0.74, 8.02, 30.63], [-2.4, 6.72, 29.89], [2.54, 3.49, 29.83], [1.02, 6.84, 29.96], [-0.63, 5.57, 29.13], [1.53, 6.58, 27.86], [0.23, 5.08, 26.96], [4.53, 2.17, 27.14], [3.67, 5.68, 27.32], [2.31, 5.27, 25.71], [3.75, 7.5, 36.2], [4.18, 9.59, 35.52], [0.5, 9.58, 35.49], [5.51, 6.37, 35.5], [5.95, 8.45, 34.88], [5.86, 6.14, 33.38], [6.28, 8.23, 32.64], [2.7, 8.17, 32.59], [5.51, 1.64, 32.77], [3.77, 0.4, 32.04], [5.93, 1.38, 30.6], [4.2, 0.11, 29.88], [4.65, 7.03, 30.1], [7.71, 0.28, 29.93], [1.4, 9.0, 29.24], [8.08, 0.06, 27.76], [1.81, 8.68, 27.16], [7.37, 5.98, 26.9], [5.26, 8.89, 27.23], [3.62, 7.66, 26.73], [10.47, 0.81, 36.2], [-0.12, 2.9, 35.52], [7.22, 2.89, 35.49], [-3.37, 9.71, 35.5], [1.65, 1.76, 34.88], [-3.01, 9.48, 33.38], [1.98, 1.55, 32.64], [9.42, 1.48, 32.59], [7.66, 4.98, 32.77], [5.92, 3.74, 32.04], [8.1, 4.67, 30.59], [6.34, 3.47, 29.87], [0.37, 0.14, 29.95], [-1.13, 3.53, 29.86], [8.1, 2.37, 29.12], [-0.64, 3.12, 27.7], [8.52, 2.06, 26.99], [-2.42, 8.73, 27.37], [1.05, 1.73, 27.08], [10.3, 0.85, 26.03]], "largest_force_eV_per_A": 0.07}, "notes_on_the_results": {"warnings": ["The joined cell has rearranged, moving an atom of O in Y₂BiO₂ by 1.5 Å, and another search could end elsewhere."]}, "run_times": ["structure search with the learned potential PET-MAD and D3 (252 atoms): 1,072 s on 16 vCPUs (AMD EPYC).", "r²SCAN+rVV10 potentials and edges of a bulk crystal in our DFT code (12 atoms): 7 s on 16 vCPUs (AMD EPYC).", "HSE06 band edges of a bulk crystal in our DFT code (12 atoms): 29 s on 16 vCPUs (Intel Xeon).", "r²SCAN+rVV10 relaxation of a slab in our DFT code, 3 runs (60 to 252 atoms): 63 to 1,466 s each on 16 vCPUs (AMD EPYC, Intel Xeon).", "r²SCAN+rVV10 single point of a slab in our DFT code (252 atoms): 364 s on 60 vCPUs (Intel Xeon).", "r²SCAN+rVV10 single point of a slab in our DFT code, 2 runs (60 to 192 atoms): 84 to 414 s each on 16 vCPUs (AMD EPYC)."]}